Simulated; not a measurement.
{"material": "P6₃/mmc InGaO₃(0001) on Pnma LaYO₃(110)", "family": "junctions of semiconductors and insulators", "design": {"substrate": "LaYO3", "film": "InGaO3", "fit": 1}, "method": "One abrupt interface between two stoichiometric slabs in vacuum, at 0 K, with the film strained to the substrate. Each crystal was relaxed beforehand in r²SCAN+rVV10 in VASP. The learned potential PET-MAD ranked its faces and endings, and with D3 chose the arrangement, and but for a ferromagnet set the film's thinning and inner displacements and each slab's far face, which DFT holds as they are. r²SCAN+rVV10 in our DFT code (PAW, 480 eV, dipole correction) relaxed up to 6 Å on each side of the interface, and the same atoms of each slab alone, for up to three pairs of endings. The values are those of the pair with the highest work of separation less what its two cuts cost in the potential. Band edges are those of the unstrained bulk crystals in HSE06, plus any spin–orbit shift from r²SCAN in VASP, lined up by the atoms' potentials in each slab's middle, and followed to the interface along any field there.", "check_against_measurements": {"summary": "The valence offsets were compared with published measurements on 103 pairs, whatever face was measured, and the conduction offsets on 40, many of them derived from measured gaps. They were 0.91 and 0.93 eV off (root mean square). Half of the valence offsets were within 0.38 eV, but 19 missed by over 1 eV, and the worst by 3.9 eV. Sorted afterwards, those with a face that is said to be made neutral by a partly filled plane, or with a warning of a field, did no better than predicting no change, and those with a gap of over 6 eV were about 1.2 eV off. The work and the dipole are unchecked. About a fifth of the library was added after this comparison: most of its magnets, ordered alloys and semimetals, every crystal of over 24 atoms, and those with Pr, Nd or a noble gas.", "properties": {"valence offset": {"bar": "missed, with a mean error in a change of 0.92 eV, against a bar of 0.35 and 1.76 for predicting no change", "least_change_taken_as_resolved": "0.95 eV"}, "conduction offset": {"bar": "missed, with a mean error in a change of 0.70 eV, against a bar of 0.35 and 1.42 for predicting no change", "least_change_taken_as_resolved": "0.95 eV"}}}, "warnings": ["InGaO₃'s bare levels, and so the dipole, are those of its partly filled plane, and may be far from a real surface's.", "Nothing tests whether the two crystals would react, or whether this interface could be grown. Other faces, endings or oxygen contents can give very different values."], "caution": "Some of these results are doubtful; see the notes after them.", "substrate": {"formula": "LaYO3", "space_group": "Pnma", "lattice_lengths_A": [6.075, 8.487, 5.868], "face": "(110)", "cells_in_the_ending": 1, "outer_planes_before_relaxing": "La, O₂ at 0.4 Å, O at 0.9 Å, Y₂ at 1.5 Å", "hse06_gap_eV": 6.36, "spin_orbit_coupling_included": true, "bare_ionisation_energy_eV": 5.28, "bare_electron_affinity_eV": -1.08}, "film": {"formula": "InGaO3", "space_group": "P6_3/mmc", "lattice_lengths_A": [3.322, 3.322, 12.027], "face": "(0001)", "cells_in_the_ending": 2, "outer_planes_before_relaxing": "GaO, O₂ at 2.0 Å", "hse06_gap_eV": 3.3, "spin_orbit_coupling_included": true, "bare_ionisation_energy_eV": 7.6, "bare_electron_affinity_eV": 4.31}, "fit": "6 cells of InGaO₃(0001) on 1 of LaYO₃(110), with [01-10] along [001], in 61.2 Å² and 170 atoms; the film is strained by +4.7% and +2.0% in the plane and −3.0% along its normal", "values": {"valence_offset_eV": -1.09, "conduction_offset_eV": -4.15, "work_of_separation_J_per_m2": 2.71, "shortest_distance_across_A": 1.81, "interface_dipole_eV": 1.24, "alignment": "staggered (type II), with the lower conduction edge in InGaO₃ and the higher valence edge in LaYO₃"}, "standard_errors": {}, "definitions": {"valence_offset_eV": "The film's valence edge less the substrate's.", "conduction_offset_eV": "The film's conduction edge less the substrate's.", "work_of_separation_J_per_m2": "The energy to part the interface into two relaxed slabs, with the film still strained.", "shortest_distance_across_A": "The shortest distance between an atom of the substrate and one of the film.", "interface_dipole_eV": "How far joining raises the film's levels against the substrate's, from where a common vacuum level puts them."}, "search": ["the learned potential PET-MAD, with D3's dispersion, relaxed 32 placings, and has a work of separation of 2.81 J/m² for this one", "LaYO₃ ends, before relaxing and in one cell of its face, in La, O₂ at 0.4 Å, O at 0.9 Å, Y₂ at 1.5 Å", "InGaO₃(0001) is made neutral by a partly filled outer plane, and ends, before relaxing and in 2 cells of its face, in GaO, O₂ at 2.0 Å"], "other_endings": [], "bonding": "shortest distance across 1.81 Å (Ga–O, the film's atom first); contacts within 1.17 times their covalent radii and 0.7 Å of both atoms' shortest: Ga–O 4.9 per nm² at 1.81–1.87 Å, O–Y 4.9 per nm² at 2.25–2.48 Å, O–La 4.9 per nm² at 2.41–3.16 Å", "structure": {"cell_A": [[5.868, 0.0, 0.0], [0.0, 10.437, 0.0], [0.0, 0.0, 51.84]], "symbols": "La O O O Y Y O O La O O La O O Y Y O O La O O La O O Y Y O O La O O La O O Y Y O O La O O La O O Y Y O O La O O La O O Y Y O O La O O La O O Y Y O O La O O La O O Y Y O O O La Ga O O O In In O O Ga O Ga O O O In In O O Ga O Ga O O O In In O O O Ga Ga O O O In In O O Ga O Ga O O O In In O O Ga O Ga O O O In In O O O Ga Ga O O O In In O O Ga O Ga O O O In In O O Ga O Ga O O O In In O O O Ga", "substrate_atoms": 80, "positions_from_the_learned_potential_A": [[0.0, 0.41, 6.75], [0.98, 8.81, 7.07], [3.73, 0.08, 7.16], [5.11, 2.58, 7.43], [3.12, 2.03, 8.13], [0.06, 7.21, 8.16], [1.22, 0.8, 8.68], [2.2, 3.8, 9.01], [2.73, 9.2, 8.91], [4.95, 5.61, 9.33], [1.75, 7.03, 9.39], [0.0, 3.44, 9.48], [5.05, 8.65, 9.5], [4.03, 1.31, 9.91], [5.86, 0.15, 10.54], [2.99, 5.4, 10.38], [1.8, 9.46, 11.1], [0.74, 2.08, 11.45], [0.1, 7.22, 11.51], [4.04, 3.84, 11.67], [1.2, 5.17, 11.81], [3.01, 1.76, 11.99], [3.7, 6.89, 12.02], [4.74, 10.0, 12.33], [2.93, 8.84, 12.95], [0.0, 3.62, 12.95], [1.13, 7.68, 13.57], [2.17, 0.34, 13.89], [2.84, 5.52, 13.94], [4.74, 2.06, 14.12], [1.81, 3.41, 14.25], [5.77, 10.39, 14.43], [5.1, 5.13, 14.48], [4.06, 8.23, 14.8], [0.0, 7.07, 15.42], [2.93, 1.85, 15.42], [1.81, 5.91, 16.04], [0.76, 9.01, 16.36], [0.09, 3.75, 16.41], [4.06, 0.29, 16.59], [1.13, 1.64, 16.72], [3.03, 8.62, 16.9], [3.7, 3.37, 16.95], [4.74, 6.47, 17.27], [2.93, 5.3, 17.89], [0.0, 0.08, 17.89], [1.13, 4.14, 18.51], [2.17, 7.24, 18.83], [2.84, 1.99, 18.88], [4.74, 8.96, 19.06], [1.81, 10.31, 19.19], [5.77, 6.85, 19.37], [5.1, 1.6, 19.42], [4.06, 4.7, 19.74], [0.0, 3.54, 20.36], [2.93, 8.75, 20.36], [1.77, 2.32, 20.99], [0.74, 5.47, 21.32], [0.1, 0.16, 21.45], [4.12, 7.24, 21.51], [1.13, 8.52, 21.63], [3.04, 5.16, 21.91], [3.68, 10.31, 21.82], [4.7, 2.97, 22.14], [2.95, 1.79, 22.8], [0.02, 6.98, 22.95], [1.27, 0.54, 23.52], [2.22, 3.67, 23.94], [2.91, 8.86, 23.69], [4.6, 5.37, 23.87], [2.03, 6.67, 23.86], [5.73, 3.33, 24.16], [5.16, 8.76, 24.06], [4.32, 1.29, 24.54], [0.11, 10.31, 25.36], [2.9, 5.33, 25.35], [2.09, 9.34, 25.97], [0.8, 2.02, 26.23], [4.29, 3.67, 26.37], [3.12, 1.56, 26.54], [2.28, 0.08, 44.47], [2.23, 1.82, 45.09], [5.52, 1.82, 42.55], [2.52, 0.08, 42.67], [4.57, 0.08, 41.64], [1.54, 1.82, 41.52], [0.64, 3.56, 40.57], [3.51, 1.82, 40.63], [0.58, 3.56, 38.68], [4.48, 0.08, 38.68], [3.51, 1.82, 38.68], [1.55, 1.82, 38.68], [0.6, 3.56, 36.76], [3.53, 1.82, 36.76], [4.51, 0.08, 35.76], [1.57, 1.82, 35.76], [5.48, 1.82, 34.77], [2.55, 0.08, 34.77], [5.5, 1.82, 32.84], [4.54, 0.08, 32.84], [2.57, 0.08, 32.84], [1.6, 1.82, 32.84], [5.47, 1.85, 30.92], [2.66, 0.06, 30.92], [4.56, 0.1, 29.76], [1.59, 1.76, 30.04], [0.57, 3.51, 28.92], [3.51, 1.88, 28.92], [4.53, 10.17, 26.99], [0.12, 3.44, 27.14], [2.28, 3.56, 44.47], [2.23, 5.3, 45.09], [5.52, 5.3, 42.55], [2.52, 3.56, 42.67], [4.57, 3.56, 41.64], [1.54, 5.3, 41.52], [0.64, 7.04, 40.57], [3.51, 5.3, 40.63], [0.58, 7.04, 38.68], [4.48, 3.56, 38.68], [3.51, 5.3, 38.68], [1.55, 5.3, 38.68], [0.6, 7.04, 36.76], [3.53, 5.3, 36.76], [4.51, 3.56, 35.76], [1.57, 5.3, 35.76], [5.48, 5.3, 34.77], [2.55, 3.56, 34.77], [5.5, 5.3, 32.84], [4.54, 3.56, 32.84], [2.57, 3.56, 32.84], [1.6, 5.3, 32.84], [5.48, 5.27, 30.96], [2.51, 3.63, 30.87], [4.48, 3.56, 30.0], [1.52, 5.31, 29.94], [0.47, 6.93, 28.83], [3.96, 5.38, 28.76], [0.75, 5.12, 26.56], [5.3, 6.12, 27.48], [2.28, 7.04, 44.47], [2.23, 8.78, 45.09], [5.52, 8.78, 42.55], [2.52, 7.04, 42.67], [4.57, 7.04, 41.64], [1.54, 8.78, 41.52], [0.64, 0.08, 40.57], [3.51, 8.78, 40.63], [0.58, 0.08, 38.68], [4.48, 7.04, 38.68], [3.51, 8.78, 38.68], [1.55, 8.78, 38.68], [0.6, 0.08, 36.76], [3.53, 8.78, 36.76], [4.51, 7.04, 35.76], [1.57, 8.78, 35.76], [5.48, 8.78, 34.77], [2.55, 7.04, 34.77], [5.5, 8.78, 32.84], [4.54, 7.04, 32.84], [2.57, 7.04, 32.84], [1.6, 8.78, 32.84], [5.46, 8.76, 30.89], [2.46, 7.0, 30.89], [4.47, 7.03, 30.14], [1.53, 8.84, 29.95], [0.69, 0.11, 28.99], [3.41, 8.65, 28.93], [4.07, 7.05, 26.47], [3.43, 8.7, 27.06]], "relaxed_positions_A": [[0.0, 0.41, 6.75], [0.98, 8.81, 7.07], [3.73, 0.08, 7.16], [5.11, 2.58, 7.43], [3.12, 2.03, 8.13], [0.06, 7.21, 8.16], [1.22, 0.8, 8.68], [2.2, 3.8, 9.01], [2.73, 9.2, 8.91], [4.95, 5.61, 9.33], [1.75, 7.03, 9.39], [0.0, 3.44, 9.48], [5.05, 8.65, 9.5], [4.03, 1.31, 9.91], [5.86, 0.15, 10.54], [2.99, 5.4, 10.38], [1.8, 9.46, 11.1], [0.74, 2.08, 11.45], [0.1, 7.22, 11.51], [4.04, 3.84, 11.67], [1.2, 5.17, 11.81], [3.01, 1.76, 11.99], [3.7, 6.89, 12.02], [4.74, 10.0, 12.33], [2.93, 8.84, 12.95], [0.0, 3.62, 12.95], [1.13, 7.68, 13.57], [2.17, 0.34, 13.89], [2.84, 5.52, 13.94], [4.74, 2.06, 14.12], [1.81, 3.41, 14.25], [5.77, 10.39, 14.43], [5.1, 5.13, 14.48], [4.06, 8.23, 14.8], [0.0, 7.07, 15.42], [2.93, 1.85, 15.42], [1.81, 5.91, 16.04], [0.76, 9.01, 16.36], [0.09, 3.75, 16.41], [4.06, 0.29, 16.59], [1.13, 1.64, 16.72], [3.03, 8.62, 16.9], [3.7, 3.37, 16.95], [4.74, 6.47, 17.27], [2.93, 5.3, 17.89], [0.0, 0.08, 17.89], [1.13, 4.14, 18.51], [2.17, 7.24, 18.83], [2.84, 1.99, 18.88], [4.74, 8.96, 19.06], [1.81, 10.31, 19.19], [5.77, 6.85, 19.37], [5.1, 1.6, 19.42], [4.06, 4.7, 19.74], [0.0, 3.54, 20.36], [2.93, 8.75, 20.36], [1.76, 2.34, 21.03], [0.73, 5.44, 21.38], [0.09, 0.18, 21.41], [4.1, 7.25, 21.57], [1.14, 8.52, 21.66], [3.03, 5.16, 21.89], [3.67, 10.31, 21.83], [4.71, 2.91, 22.14], [2.94, 1.77, 22.81], [0.01, 6.98, 22.97], [1.26, 0.55, 23.55], [2.24, 3.63, 23.99], [2.9, 8.87, 23.68], [4.6, 5.36, 23.89], [2.02, 6.68, 23.89], [5.74, 3.32, 24.13], [5.14, 8.71, 24.17], [4.31, 1.24, 24.57], [0.11, 10.31, 25.38], [2.9, 5.33, 25.34], [2.13, 9.41, 25.99], [0.78, 2.01, 26.24], [4.29, 3.69, 26.41], [3.11, 1.58, 26.5], [2.31, 0.06, 44.45], [2.26, 1.8, 45.07], [5.55, 1.8, 42.52], [2.55, 0.06, 42.65], [4.6, 0.06, 41.62], [1.57, 1.8, 41.5], [0.67, 3.54, 40.55], [3.54, 1.8, 40.61], [0.61, 3.54, 38.66], [4.51, 0.06, 38.66], [3.54, 1.8, 38.66], [1.57, 1.8, 38.66], [0.63, 3.54, 36.73], [3.56, 1.8, 36.73], [4.54, 0.06, 35.74], [1.6, 1.8, 35.74], [5.51, 1.8, 34.74], [2.58, 0.06, 34.74], [5.53, 1.8, 32.82], [4.57, 0.06, 32.82], [2.6, 0.06, 32.82], [1.63, 1.8, 32.82], [5.5, 1.83, 30.91], [2.69, 0.04, 30.91], [4.58, 0.08, 29.59], [1.62, 1.74, 30.02], [0.59, 3.51, 28.92], [3.52, 1.89, 28.9], [4.54, 10.19, 27.12], [0.12, 3.43, 27.14], [2.31, 3.54, 44.45], [2.26, 5.28, 45.07], [5.55, 5.28, 42.52], [2.55, 3.54, 42.65], [4.6, 3.54, 41.62], [1.57, 5.28, 41.5], [0.67, 7.02, 40.55], [3.54, 5.28, 40.61], [0.61, 7.02, 38.66], [4.51, 3.54, 38.66], [3.54, 5.28, 38.66], [1.57, 5.28, 38.66], [0.63, 7.02, 36.73], [3.56, 5.28, 36.73], [4.54, 3.54, 35.74], [1.6, 5.28, 35.74], [5.51, 5.28, 34.74], [2.58, 3.54, 34.74], [5.53, 5.28, 32.82], [4.57, 3.54, 32.82], [2.6, 3.54, 32.82], [1.63, 5.28, 32.82], [5.54, 5.26, 30.94], [2.53, 3.62, 30.88], [4.51, 3.54, 30.0], [1.59, 5.3, 29.84], [0.45, 6.9, 28.82], [3.89, 5.36, 28.81], [0.76, 5.12, 26.58], [5.28, 6.1, 27.46], [2.31, 7.02, 44.45], [2.26, 8.76, 45.07], [5.55, 8.76, 42.52], [2.55, 7.02, 42.65], [4.6, 7.02, 41.62], [1.57, 8.76, 41.5], [0.67, 0.06, 40.55], [3.54, 8.76, 40.61], [0.61, 0.06, 38.66], [4.51, 7.02, 38.66], [3.54, 8.76, 38.66], [1.57, 8.76, 38.66], [0.63, 0.06, 36.73], [3.56, 8.76, 36.73], [4.54, 7.02, 35.74], [1.6, 8.76, 35.74], [5.51, 8.76, 34.74], [2.58, 7.02, 34.74], [5.53, 8.76, 32.82], [4.57, 7.02, 32.82], [2.6, 7.02, 32.82], [1.63, 8.76, 32.82], [5.48, 8.75, 30.89], [2.47, 6.99, 30.89], [4.5, 7.02, 30.13], [1.56, 8.83, 29.96], [0.74, 0.09, 28.98], [3.42, 8.61, 28.93], [4.03, 7.03, 26.5], [3.44, 8.71, 27.06]], "largest_force_eV_per_A": 0.045}, "notes_on_the_results": {"known_limit": "An outer plane is only partly filled on LaYO₃(110) (which keeps O₂ of a plane of LaO₃). Such a face's bare levels may be far from a real surface's, and so may the line-up where the crystals hardly bond. The comparison with measurements didn't count these among its partly filled polar planes. The crystals have begun to react or mix, which the values include, where atoms have lost at least half of their shortest bonds to their own crystal and are bonded to the other: 1 O of InGaO₃ (from Ga to Y).", "warnings": ["The interface has rearranged, moving an atom of Ga in InGaO₃ by 2.9 Å. The work includes that, and another search could end elsewhere."]}, "run_times": ["structure search with the learned potential PET-MAD and D3 (170 atoms): 488 s on 16 vCPUs (AMD EPYC).", "r²SCAN+rVV10 potentials and edges of a bulk crystal in our DFT code, 2 runs (10 to 20 atoms): 6 to 8 s each on 16 vCPUs (AMD EPYC).", "HSE06 band edges of a bulk crystal in our DFT code (20 atoms): 29 s on 60 vCPUs (AMD EPYC).", "HSE06 band edges of a bulk crystal in our DFT code (10 atoms): 8 s on 16 vCPUs (AMD EPYC).", "r²SCAN+rVV10 relaxation of a slab in our DFT code, 3 runs (80 to 170 atoms): 98 to 696 s each on 16 vCPUs (AMD EPYC).", "r²SCAN+rVV10 single point of a slab in our DFT code, 3 runs (80 to 170 atoms): 47 to 222 s each on 16 vCPUs (Intel Xeon)."]}